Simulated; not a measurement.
{"material": "Fm-3m Cs₂PtCl₆(111) on Fm-3m SnF₃(111)", "family": "junctions of semiconductors and insulators", "design": {"substrate": "SnF3", "film": "Cs2PtCl6", "fit": 1}, "method": "One abrupt interface between two stoichiometric slabs in vacuum, at 0 K, with the film strained to the substrate. Indices are on the axes of each space group's standard setting. Each crystal was relaxed beforehand in r²SCAN+rVV10 in VASP. The learned potential PET-MAD ranked its faces and endings, and with D3 chose the arrangement, and but for magnetic metals and some other magnets set the film's thinning and inner displacements and each slab's far face, which DFT holds as they are. r²SCAN+rVV10 in our DFT code (PAW, 480 eV, dipole correction) relaxed up to 6 Å on each side of the interface, and the same atoms of each slab alone, for up to three pairs of endings. The values are those of the pair with the highest work of separation less the cost of its two cuts, which is the potential's less what the bare slabs gain in DFT. Band edges are those of the unstrained bulk crystals in HSE06, plus any spin–orbit shift from r²SCAN in VASP, lined up by the atoms' potentials in each slab's middle, and followed to the interface along any field there.", "check_against_measurements": {"summary": "The valence offsets were compared with published measurements on 103 pairs, whatever face was measured, and the conduction offsets on 40, many of them derived from measured gaps. They were 0.91 and 0.93 eV off (root mean square). Half of the valence offsets were within 0.38 eV, but 19 missed by over 1 eV, and the worst by 3.9 eV. Sorted afterwards, those with a face that is said to be made neutral by a partly filled plane, or with a warning of a field, did no better than predicting no change, and those with a gap of over 6 eV were about 1.2 eV off. The work and the dipole are unchecked. About a fifth of the library was added after this comparison: most of its magnets, ordered alloys and semimetals, every crystal of over 24 atoms, and those with Pr, Nd or a noble gas.", "properties": {"valence offset": {"bar": "missed, with a mean error in a change of 0.92 eV, against a bar of 0.35 and 1.76 for predicting no change", "least_change_taken_as_resolved": "0.95 eV"}, "conduction offset": {"bar": "missed, with a mean error in a change of 0.70 eV, against a bar of 0.35 and 1.42 for predicting no change", "least_change_taken_as_resolved": "0.95 eV"}}}, "known_limit": "Our DFT code often warns that a k-mesh, which is shifted off Γ, lacks the crystal's symmetry. For 107 bulk crystals with that warning, the HSE06 gaps were within 0.1 eV of VASP's. Its effect on the slabs is untested.", "warnings": ["Nothing tests how far the two crystals would react in time, or whether this interface could be grown. Other faces, endings or oxygen contents can give very different values."], "caution": "Some of these results are doubtful; see the notes after them.", "substrate": {"formula": "SnF3", "space_group": "Fm-3m", "lattice_lengths_A": [8.683, 8.683, 8.683], "face": "(111)", "cells_in_the_ending": 2, "outer_planes_before_relaxing": "Sn, F₆ at 1.4 Å, Sn₂ at 2.5 Å", "on_the_relaxed_bare_face": "each element's outermost atom lies at a depth of 0.0 Å for F and 0.2 Å for Sn", "hse06_gap_eV": 3.97, "r2scan_rvv10_gap_without_spin_orbit_coupling_eV": 3.2, "spin_orbit_coupling_included": true, "bare_ionisation_energy_eV": 7.57, "bare_electron_affinity_eV": 3.59}, "film": {"formula": "Cs2PtCl6", "space_group": "Fm-3m", "lattice_lengths_A": [10.153, 10.153, 10.153], "face": "(111)", "cells_in_the_ending": 1, "outer_planes_before_relaxing": "CsCl₃, Pt at 1.5 Å, CsCl₃ at 2.8 Å", "on_the_relaxed_bare_face": "each element's outermost atom lies at a depth of 0.0 Å for Cs, 0.1 Å for Cl and 1.4 Å for Pt", "note": "The lattice lengths are the unstrained crystal's, and the bare levels the strained film's.", "hse06_gap_eV": 3.15, "r2scan_rvv10_gap_without_spin_orbit_coupling_eV": 2.18, "spin_orbit_coupling_included": true, "bare_ionisation_energy_eV": 7.24, "bare_electron_affinity_eV": 4.08}, "fit": "3 cells of Cs₂PtCl₆(111) on 4 of SnF₃(111), with [11-2] along [10-1], in 130.6 Å² and 236 atoms; the film is strained by −1.2% and −1.2% in the plane and +0.9% along its normal", "values": {"valence_offset_eV": -0.36, "conduction_offset_eV": -1.18, "work_of_separation_J_per_m2": 0.21, "shortest_distance_across_A": 2.92, "interface_dipole_eV": -0.69, "alignment": "staggered (type II), with the lower conduction edge in Cs₂PtCl₆ and the higher valence edge in SnF₃"}, "standard_errors": {}, "definitions": {"valence_offset_eV": "The film's valence edge less the substrate's.", "conduction_offset_eV": "The film's conduction edge less the substrate's.", "work_of_separation_J_per_m2": "The energy to part the interface into two relaxed slabs, with the film still strained.", "shortest_distance_across_A": "The shortest distance between an atom of the substrate and one of the film.", "interface_dipole_eV": "How far joining raises the film's levels against the substrate's, from where a common vacuum level puts them."}, "search": ["the learned potential PET-MAD, with D3's dispersion, relaxed 32 placings, and has a work of separation of 0.22 J/m² for this one", "SnF₃(111) is made neutral by a partly filled outer plane, and ends, before relaxing and in 2 cells of its face, in Sn, F₆ at 1.4 Å, Sn₂ at 2.5 Å", "Cs₂PtCl₆ ends, before relaxing and in one cell of its face, in CsCl₃, Pt at 1.5 Å, CsCl₃ at 2.8 Å"], "other_endings": [], "bonding": "shortest distance across 2.92 Å (Cs–F, the film's atom first); contacts within 1.17 times their covalent radii and 0.7 Å of both atoms' shortest: Cs–F 3.8 per nm² at 2.92–3.29 Å", "structure": {"cell_A": [[-12.279, 0.0, 0.0], [6.14, -10.634, 0.0], [0.0, 0.0, 56.0]], "symbols": "Sn F F F F F F Sn Sn F F F F F F Sn Sn F F F F F F Sn Sn F F F F F F Sn Sn F F F F F F Sn Sn F F F F F F Sn Sn F F F F F F Sn Sn F F F F F F Sn Sn F F F F F F Sn Sn F F F F F F Sn Sn F F F F F F Sn Sn F F F F F F Sn Sn F F F F F F Sn Sn F F F F F F Sn Sn F F F F F F Sn Sn F F F F F F Sn Cs Cl Cl Cl Pt Cl Cl Cl Cs Cs Cl Cl Cl Pt Cl Cl Cl Cs Cs Cl Cl Cl Pt Cl Cl Cl Cs Cs Cl Cl Cl Pt Cl Cl Cl Cs Cs Cl Cl Cl Pt Cl Cl Cl Cs Cs Cl Cl Cl Pt Cl Cl Cl Cs Cs Cl Cl Cl Pt Cl Cl Cl Cs Cs Cl Cl Cl Pt Cl Cl Cl Cs Cs Cl Cl Cl Pt Cl Cl Cl Cs Cs Cl Cl Cl Pt Cl Cl Cl Cs Cs Cl Cl Cl Pt Cl Cl Cl Cs Cs Cl Cl Cl Pt Cl Cl Cl Cs", "substrate_atoms": 128, "positions_from_the_learned_potential_A": [[-6.81, -3.98, 7.66], [-5.06, -5.11, 8.41], [-3.27, -7.34, 8.61], [-7.28, -4.28, 9.73], [-9.32, -3.76, 8.26], [-11.1, -0.73, 8.06], [-2.39, -4.88, 7.56], [-9.12, -5.26, 9.53], [-3.2, -5.4, 9.21], [-1.48, -5.79, 10.13], [-3.29, -3.53, 9.93], [-1.62, -0.86, 9.38], [3.81, -6.61, 10.79], [-6.67, -9.48, 11.04], [-4.09, -5.97, 10.85], [-3.07, -1.72, 11.38], [-6.19, -7.16, 11.51], [-1.4, -2.74, 12.85], [0.0, -5.16, 12.85], [-4.74, -2.74, 12.85], [-4.47, -8.05, 12.85], [-6.14, -5.16, 12.85], [1.4, -2.74, 12.85], [-6.14, -3.54, 13.99], [0.0, -3.54, 13.99], [1.4, -4.35, 15.14], [-0.0, -1.93, 15.14], [-4.47, -9.67, 15.14], [-4.74, -4.35, 15.14], [-3.07, -7.24, 15.14], [-1.4, -4.35, 15.14], [3.07, -5.32, 16.5], [-3.07, -5.32, 16.5], [-7.54, -6.28, 17.86], [-6.14, -8.71, 17.86], [1.4, -6.28, 17.86], [-1.4, -6.28, 17.86], [-3.07, -3.39, 17.86], [-4.74, -6.28, 17.86], [-3.07, -1.77, 19.0], [-6.14, -7.09, 19.0], [-4.74, -7.9, 20.15], [-6.14, -5.47, 20.15], [-4.47, -2.58, 20.15], [-1.67, -2.58, 20.15], [-0.0, -5.47, 20.15], [-7.54, -7.9, 20.15], [-6.11, -3.75, 21.57], [-0.09, -3.63, 21.57], [-4.77, -5.5, 22.29], [-2.8, -7.16, 23.16], [-8.1, -4.9, 21.81], [1.49, -5.13, 22.62], [-0.04, -1.92, 23.37], [-2.03, -4.62, 22.37], [-9.06, -5.0, 23.54], [-3.35, -5.33, 23.71], [-2.1, -5.37, 25.17], [-4.14, -3.59, 23.98], [5.33, -10.6, 25.31], [-7.19, -4.95, 24.35], [-5.69, -8.64, 23.89], [-4.72, -6.24, 24.97], [-6.72, -7.06, 25.31], [-3.74, -9.29, 7.66], [-1.99, -10.43, 8.41], [-6.34, -2.02, 8.61], [-4.21, -9.59, 9.73], [-6.25, -9.08, 8.26], [-8.03, -6.04, 8.06], [0.67, -10.2, 7.56], [-6.05, -10.58, 9.53], [-6.27, -0.08, 9.21], [-4.55, -0.47, 10.13], [-0.22, -8.85, 9.93], [1.45, -6.18, 9.38], [0.74, -1.29, 10.79], [-9.74, -4.17, 11.04], [-7.16, -0.66, 10.85], [0.0, -7.04, 11.38], [-9.26, -1.84, 11.51], [1.67, -8.05, 12.85], [3.07, -10.48, 12.85], [-1.67, -8.05, 12.85], [-7.54, -2.74, 12.85], [-3.07, -10.48, 12.85], [4.47, -8.05, 12.85], [-3.07, -8.86, 13.99], [3.07, -8.86, 13.99], [4.47, -9.67, 15.14], [3.07, -7.24, 15.14], [-7.54, -4.35, 15.14], [-1.67, -9.67, 15.14], [-6.14, -1.93, 15.14], [1.67, -9.67, 15.14], [-6.14, -10.63, 16.5], [-0.0, -10.63, 16.5], [-10.61, -0.96, 17.86], [-9.21, -3.39, 17.86], [-1.67, -0.96, 17.86], [-4.47, -0.96, 17.86], [-0.0, -8.71, 17.86], [-7.81, -0.96, 17.86], [0.0, -7.09, 19.0], [-9.21, -1.77, 19.0], [-7.81, -2.58, 20.15], [-9.21, -0.15, 20.15], [-1.4, -7.9, 20.15], [1.4, -7.9, 20.15], [-3.07, -0.15, 20.15], [-10.61, -2.58, 20.15], [-3.07, -8.93, 21.5], [2.96, -9.02, 21.6], [-1.1, -10.09, 22.08], [-6.7, -1.52, 23.72], [-4.96, -10.45, 21.98], [4.63, -10.25, 22.62], [3.56, -6.96, 23.54], [-4.54, -0.16, 22.28], [-5.97, -10.62, 23.65], [0.19, -10.27, 23.58], [1.33, -10.59, 25.09], [0.79, -8.45, 23.29], [2.51, -4.97, 25.33], [-10.3, -0.32, 24.53], [-9.1, -3.0, 23.49], [-1.47, -10.04, 24.76], [-8.44, -1.4, 25.2], [-11.2, -0.18, 48.44], [-8.06, -5.61, 48.35], [-8.07, -1.83, 48.35], [0.94, -3.72, 48.35], [-0.97, -3.72, 47.0], [-6.16, -8.91, 45.64], [-0.02, -2.07, 45.63], [-9.01, -0.18, 45.63], [-9.15, -3.72, 45.47], [-0.97, -3.72, 42.54], [-10.11, -2.07, 42.4], [2.17, -5.37, 42.4], [-7.25, -3.72, 42.4], [-9.16, -3.72, 41.05], [-8.2, -5.37, 39.7], [-8.21, -2.07, 39.7], [1.21, -3.72, 39.7], [-11.21, -0.18, 39.56], [-9.16, -3.72, 36.63], [-6.02, -9.16, 36.49], [0.12, -1.83, 36.49], [-9.3, -0.18, 36.49], [-11.21, -0.18, 35.14], [-10.25, -1.83, 33.78], [-4.11, -9.16, 33.78], [-0.83, -0.18, 33.78], [-0.97, -3.72, 33.64], [-11.2, -0.17, 30.75], [-8.03, -5.67, 30.56], [-8.07, -1.79, 30.52], [0.9, -3.71, 30.68], [-0.99, -3.68, 29.28], [-6.05, -8.84, 27.74], [0.0, -2.03, 27.94], [-9.11, -0.08, 27.83], [-9.29, -3.82, 27.98], [-5.07, -3.72, 48.44], [-1.93, -9.16, 48.35], [-1.93, -5.37, 48.35], [-5.2, -7.27, 48.35], [-7.11, -7.27, 47.0], [-6.16, -1.82, 45.64], [-6.16, -5.62, 45.63], [-2.87, -3.72, 45.63], [-3.01, -7.26, 45.47], [-7.11, -7.27, 42.54], [-3.97, -5.62, 42.4], [-3.97, -8.92, 42.4], [-1.11, -7.27, 42.4], [-3.02, -7.27, 41.05], [-2.07, -8.92, 39.7], [-2.07, -5.62, 39.7], [-4.93, -7.27, 39.7], [-5.07, -3.72, 39.56], [-3.02, -7.27, 36.63], [-6.02, -2.07, 36.49], [-6.02, -5.37, 36.49], [-3.16, -3.72, 36.49], [-5.07, -3.72, 35.14], [-4.11, -5.37, 33.78], [-4.11, -2.07, 33.78], [-6.97, -3.72, 33.78], [-7.11, -7.27, 33.64], [-5.05, -3.68, 30.72], [-1.9, -9.14, 30.51], [-1.96, -5.35, 30.59], [-5.15, -7.24, 30.48], [-7.06, -7.26, 29.15], [-6.29, -1.8, 27.69], [-6.16, -5.55, 27.78], [-2.89, -3.67, 27.92], [-2.85, -7.12, 27.51], [1.07, -7.27, 48.44], [-1.93, -2.07, 48.35], [4.21, -8.92, 48.35], [-5.2, -0.18, 48.35], [-7.11, -0.18, 47.0], [-0.02, -5.37, 45.64], [-0.02, -9.16, 45.63], [3.27, -7.27, 45.63], [-3.01, -0.18, 45.47], [-7.11, -0.18, 42.54], [2.17, -9.16, 42.4], [-3.97, -1.83, 42.4], [-1.11, -0.18, 42.4], [-3.02, -0.18, 41.05], [-2.07, -1.83, 39.7], [4.07, -9.16, 39.7], [-4.93, -0.18, 39.7], [1.07, -7.27, 39.56], [-3.02, -0.18, 36.63], [0.12, -5.62, 36.49], [0.12, -8.92, 36.49], [2.98, -7.27, 36.49], [1.07, -7.27, 35.14], [2.03, -8.92, 33.78], [2.03, -5.62, 33.78], [-0.83, -7.27, 33.78], [-7.11, -0.18, 33.64], [1.05, -7.28, 30.72], [-1.95, -2.01, 30.61], [4.28, -8.93, 30.45], [-5.21, -0.19, 30.41], [-7.14, -0.14, 29.12], [-0.01, -5.33, 27.94], [-0.03, -9.12, 27.79], [3.31, -7.29, 27.78], [-3.0, -0.24, 27.42]], "relaxed_positions_A": [[-6.81, -3.98, 7.66], [-5.06, -5.11, 8.41], [-3.27, -7.34, 8.61], [-7.28, -4.28, 9.73], [-9.32, -3.76, 8.26], [-11.1, -0.73, 8.06], [-2.39, -4.88, 7.56], [-9.12, -5.26, 9.53], [-3.2, -5.4, 9.21], [-1.48, -5.79, 10.13], [-3.29, -3.53, 9.93], [-1.62, -0.86, 9.38], [3.81, -6.61, 10.79], [-6.67, -9.48, 11.04], [-4.09, -5.97, 10.85], [-3.07, -1.72, 11.38], [-6.19, -7.16, 11.51], [-1.4, -2.74, 12.85], [0.0, -5.16, 12.85], [-4.74, -2.74, 12.85], [-4.47, -8.05, 12.85], [-6.14, -5.16, 12.85], [1.4, -2.74, 12.85], [-6.14, -3.54, 13.99], [0.0, -3.54, 13.99], [1.4, -4.35, 15.14], [0.0, -1.93, 15.14], [-4.47, -9.67, 15.14], [-4.74, -4.35, 15.14], [-3.07, -7.24, 15.14], [-1.4, -4.35, 15.14], [3.07, -5.32, 16.5], [-3.07, -5.32, 16.5], [-7.54, -6.28, 17.86], [-6.14, -8.71, 17.86], [1.4, -6.28, 17.86], [-1.4, -6.28, 17.86], [-3.07, -3.39, 17.86], [-4.74, -6.28, 17.86], [-3.07, -1.77, 19.0], [-6.14, -7.09, 19.0], [-4.74, -7.9, 20.15], [-6.14, -5.47, 20.15], [-4.47, -2.58, 20.15], [-1.67, -2.58, 20.15], [0.0, -5.47, 20.15], [-7.54, -7.9, 20.15], [-6.12, -3.73, 21.52], [-0.08, -3.63, 21.53], [-4.76, -5.44, 22.28], [-2.8, -7.12, 23.1], [-8.06, -4.92, 21.82], [1.52, -5.13, 22.59], [-0.02, -1.89, 23.34], [-2.01, -4.56, 22.38], [-9.05, -5.0, 23.53], [-3.34, -5.31, 23.69], [-2.11, -5.4, 25.17], [-4.11, -3.59, 24.05], [5.5, -10.56, 25.32], [-7.2, -4.96, 24.38], [-5.68, -8.6, 23.8], [-4.72, -6.26, 24.93], [-6.7, -7.07, 25.24], [-3.74, -9.29, 7.66], [-1.99, -10.43, 8.41], [-6.34, -2.02, 8.61], [-4.21, -9.59, 9.73], [-6.25, -9.08, 8.26], [-8.03, -6.04, 8.06], [0.67, -10.2, 7.56], [-6.05, -10.58, 9.53], [-6.27, -0.08, 9.21], [-4.55, -0.47, 10.13], [-0.22, -8.85, 9.93], [1.45, -6.18, 9.38], [0.74, -1.29, 10.79], [-9.74, -4.17, 11.04], [-7.16, -0.66, 10.85], [0.0, -7.04, 11.38], [-9.26, -1.84, 11.51], [1.67, -8.05, 12.85], [3.07, -10.48, 12.85], [-1.67, -8.05, 12.85], [-7.54, -2.74, 12.85], [-3.07, -10.48, 12.85], [4.47, -8.05, 12.85], [-3.07, -8.86, 13.99], [3.07, -8.86, 13.99], [4.47, -9.67, 15.14], [3.07, -7.24, 15.14], [-7.54, -4.35, 15.14], [-1.67, -9.67, 15.14], [-6.14, -1.93, 15.14], [1.67, -9.67, 15.14], [-6.14, -10.63, 16.5], [0.0, -10.63, 16.5], [-10.61, -0.96, 17.86], [-9.21, -3.39, 17.86], [-1.67, -0.96, 17.86], [-4.47, -0.96, 17.86], [0.0, -8.71, 17.86], [-7.81, -0.96, 17.86], [0.0, -7.09, 19.0], [-9.21, -1.77, 19.0], [-7.81, -2.58, 20.15], [-9.21, -0.15, 20.15], [-1.4, -7.9, 20.15], [1.4, -7.9, 20.15], [-3.07, -0.15, 20.15], [-10.61, -2.58, 20.15], [-3.08, -8.92, 21.46], [2.98, -9.02, 21.55], [-1.12, -10.04, 22.07], [-6.74, -1.47, 23.69], [-5.08, -10.4, 21.86], [4.56, -10.23, 22.69], [3.58, -6.95, 23.57], [-4.57, -0.08, 22.27], [-5.96, -10.59, 23.58], [0.16, -10.21, 23.58], [1.3, -10.59, 25.08], [0.73, -8.38, 23.37], [2.49, -4.93, 25.31], [-10.22, -0.27, 24.33], [-9.07, -3.0, 23.45], [-1.49, -10.02, 24.77], [-8.47, -1.4, 25.1], [-11.19, -0.16, 48.37], [-8.05, -5.6, 48.28], [-8.05, -1.81, 48.28], [0.95, -3.7, 48.28], [-0.96, -3.7, 46.93], [-6.15, -8.9, 45.57], [-0.01, -2.06, 45.57], [-9.0, -0.16, 45.57], [-9.14, -3.7, 45.4], [-0.96, -3.71, 42.47], [-10.1, -2.05, 42.34], [2.18, -5.36, 42.34], [-7.24, -3.71, 42.34], [-9.15, -3.7, 40.98], [-8.19, -5.35, 39.63], [-8.19, -2.06, 39.63], [1.23, -3.71, 39.63], [-11.19, -0.16, 39.49], [-9.15, -3.71, 36.56], [-6.01, -9.14, 36.42], [0.13, -1.81, 36.42], [-9.29, -0.16, 36.42], [-11.2, -0.16, 35.07], [-10.24, -1.81, 33.72], [-4.1, -9.15, 33.71], [-0.82, -0.16, 33.71], [-0.96, -3.71, 33.58], [-11.2, -0.16, 30.7], [-8.03, -5.65, 30.53], [-8.06, -1.78, 30.52], [0.91, -3.7, 30.64], [-0.97, -3.68, 29.24], [-6.07, -8.85, 27.76], [-0.0, -2.04, 27.9], [-9.1, -0.08, 27.84], [-9.27, -3.79, 27.95], [-5.05, -3.7, 48.37], [-1.91, -9.14, 48.28], [-1.91, -5.36, 48.28], [-5.19, -7.25, 48.28], [-7.1, -7.25, 46.93], [-6.15, -1.81, 45.57], [-6.15, -5.6, 45.57], [-2.86, -3.71, 45.57], [-3.0, -7.25, 45.4], [-7.1, -7.25, 42.47], [-3.96, -5.6, 42.34], [-3.96, -8.9, 42.34], [-1.1, -7.25, 42.34], [-3.01, -7.25, 40.98], [-2.05, -8.9, 39.63], [-2.06, -5.6, 39.63], [-4.91, -7.25, 39.63], [-5.05, -3.71, 39.49], [-3.01, -7.25, 36.56], [-6.01, -2.05, 36.42], [-6.01, -5.36, 36.42], [-3.15, -3.71, 36.42], [-5.06, -3.7, 35.07], [-4.1, -5.35, 33.72], [-4.1, -2.06, 33.71], [-6.96, -3.71, 33.71], [-7.1, -7.25, 33.58], [-5.04, -3.67, 30.67], [-1.89, -9.12, 30.51], [-1.95, -5.35, 30.57], [-5.15, -7.23, 30.47], [-7.06, -7.25, 29.13], [-6.27, -1.8, 27.71], [-6.14, -5.57, 27.77], [-2.87, -3.67, 27.89], [-2.85, -7.14, 27.49], [1.09, -7.25, 48.37], [-1.91, -2.05, 48.28], [4.22, -8.9, 48.28], [-5.19, -0.16, 48.28], [-7.1, -0.16, 46.93], [-0.01, -5.35, 45.57], [-0.01, -9.15, 45.57], [3.28, -7.25, 45.57], [-3.0, -0.16, 45.4], [-7.1, -0.16, 42.47], [2.18, -9.14, 42.34], [-3.96, -1.81, 42.34], [-1.1, -0.16, 42.34], [-3.01, -0.16, 40.98], [-2.05, -1.81, 39.63], [4.08, -9.15, 39.63], [-4.91, -0.16, 39.63], [1.09, -7.25, 39.49], [-3.01, -0.16, 36.56], [0.13, -5.6, 36.42], [0.13, -8.9, 36.42], [2.99, -7.25, 36.42], [1.08, -7.25, 35.07], [2.04, -8.9, 33.72], [2.04, -5.6, 33.71], [-0.82, -7.25, 33.71], [-7.1, -0.16, 33.58], [1.08, -7.27, 30.66], [-1.94, -2.01, 30.57], [4.28, -8.92, 30.44], [-5.19, -0.18, 30.4], [-7.13, -0.14, 29.12], [0.0, -5.33, 27.91], [-0.02, -9.14, 27.78], [3.31, -7.27, 27.77], [-2.98, -0.24, 27.33]], "largest_force_eV_per_A": 0.065}, "notes_on_the_results": {"warnings": ["SnF₃'s bare levels, and so the dipole, are those of its partly filled plane, and may be far from a real surface's. So may the line-up, where the crystals hardly bond.", "The joined cell has rearranged, moving an atom of F in SnF₃ by 2.0 Å, and another search could end elsewhere.", "Alone, the slab of SnF₃ has rearranged, moving an atom of F by 2.1 Å. Its bare levels are that slab's, and the work is measured against it."]}, "run_times": ["structure search with the learned potential PET-MAD and D3 (236 atoms): 924 s on 16 vCPUs (AMD EPYC).", "r²SCAN+rVV10 potentials and edges of a bulk crystal in our DFT code, 2 runs (8 to 9 atoms): 5 to 8 s each on 16 vCPUs (AMD EPYC).", "HSE06 band edges of a bulk crystal in our DFT code, 2 runs (8 to 9 atoms): 7 to 10 s each on 16 vCPUs (AMD EPYC).", "r²SCAN+rVV10 relaxation of a slab in our DFT code, 3 runs (108 to 236 atoms): 120 to 2,379 s each on 16 vCPUs (AMD EPYC, Intel Xeon).", "r²SCAN+rVV10 single point of a slab in our DFT code, 3 runs (108 to 236 atoms): 47 to 562 s each on 16 vCPUs (AMD EPYC, Intel Xeon)."]}